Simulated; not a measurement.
{"material": "RhB", "structure_type": "space group P6_3/mmc", "space_group": "P6_3/mmc (194)", "method": "Plane-wave PAW DFT, on a perfect, fully ordered crystal. r²SCAN, PBEsol and RPBE each relaxed it at 0 K within its space group, and searched its primitive cell for a lower electronic or magnetic state. Each keeps its own lattice. The main method is r²SCAN, whose lattice and moments any further method takes, with no such search. Spin–orbit coupling is left out unless it's named. The values are thermal means at 295 K over the interpolated bands' Fermi surface, of both spins. ρλ is the resistivity times the mean free path if every state has the same path, and at equal specularity and reflection a lower one usually means that walls and grain boundaries cost less. Its mean is that of the mean conductivity. The ballistic conductance is per area of the named plane. Sheets are counted in the double-zone scheme where the space group sticks bands together. These values have no lab check of their own.", "conventional_cell_by_method": {"r²SCAN": {"a_A": 3.3615, "c_A": 4.1271}, "PBEsol": {"a_A": 3.3562, "c_A": 4.085}, "RPBE": {"a_A": 3.3929, "c_A": 4.1726}}, "primitive_cell_in_r²SCAN": {"vectors_A": [[3.3615, 0.0, 0.0], [-1.6808, 2.9112, 0.0], [0.0, 0.0, 4.1271]], "fractional_sites": [["Rh", 0.3333, 0.6667, 0.25], ["Rh", 0.6667, 0.3333, 0.75], ["B", 0.0, 0.0, 0.0], ["B", 0.0, 0.0, 0.5]]}, "by_method": {"r²SCAN": {"rho_lambda_1e-16_ohm_m2": {"along a": 22.7, "along c": 13.1, "mean": 18.3}, "ballistic_conductance_1e15_S_m2": {"(0001)": 0.488, "(10-10)": 0.348, "(11-20)": 0.355, "(10-11)": 0.419, "mean over all planes": 0.41}, "area_of_both_spins_per_A2": 16.7, "mean_speed_1e5_m_s": 8.69, "states_per_eV_and_atom": 0.126}, "PBEsol": {"rho_lambda_1e-16_ohm_m2": {"along a": 22.2, "along c": 12.6, "mean": 17.7}, "ballistic_conductance_1e15_S_m2": {"(0001)": 0.506, "(10-10)": 0.357, "(11-20)": 0.363, "(10-11)": 0.434, "mean over all planes": 0.424}, "area_of_both_spins_per_A2": 17.3, "mean_speed_1e5_m_s": 8.36, "states_per_eV_and_atom": 0.135}, "RPBE": {"rho_lambda_1e-16_ohm_m2": {"along a": 22.7, "along c": 13.5, "mean": 18.5}, "ballistic_conductance_1e15_S_m2": {"(0001)": 0.479, "(10-10)": 0.347, "(11-20)": 0.354, "(10-11)": 0.413, "mean over all planes": 0.406}, "area_of_both_spins_per_A2": 16.5, "mean_speed_1e5_m_s": 8.04, "states_per_eV_and_atom": 0.139}, "r²SCAN with spin–orbit coupling": {"rho_lambda_1e-16_ohm_m2": {"along a": 22.6, "along c": 13.3, "mean": 18.4}, "ballistic_conductance_1e15_S_m2": {"(0001)": 0.482, "(10-10)": 0.348, "(11-20)": 0.355, "(10-11)": 0.417, "mean over all planes": 0.408}, "area_of_both_spins_per_A2": 16.6, "mean_speed_1e5_m_s": 8.65, "states_per_eV_and_atom": 0.126}, "LAK": {"rho_lambda_1e-16_ohm_m2": {"along a": 23.2, "along c": 13.4, "mean": 18.7}, "ballistic_conductance_1e15_S_m2": {"(0001)": 0.479, "(10-10)": 0.341, "(11-20)": 0.348, "(10-11)": 0.409, "mean over all planes": 0.402}, "area_of_both_spins_per_A2": 16.4, "mean_speed_1e5_m_s": 8.67, "states_per_eV_and_atom": 0.125}, "TASK": {"rho_lambda_1e-16_ohm_m2": {"along a": 22.1, "along c": 13.5, "mean": 18.3}, "ballistic_conductance_1e15_S_m2": {"(0001)": 0.48, "(10-10)": 0.355, "(11-20)": 0.363, "(10-11)": 0.417, "mean over all planes": 0.41}, "area_of_both_spins_per_A2": 16.7, "mean_speed_1e5_m_s": 9.28, "states_per_eV_and_atom": 0.119}, "HSE06": {"rho_lambda_1e-16_ohm_m2": {"along a": 25.3, "along c": 13.6, "mean": 19.6}, "ballistic_conductance_1e15_S_m2": {"(0001)": 0.468, "(10-10)": 0.317, "(11-20)": 0.323, "(10-11)": 0.39, "mean over all planes": 0.382}, "area_of_both_spins_per_A2": 15.6, "mean_speed_1e5_m_s": 9.87, "states_per_eV_and_atom": 0.103}}, "mean_rho_lambda": {"range_across_methods_as_percent_of_their_mean": 11.0, "over_copper's_in_the_same_functional": {"r²SCAN": 2.78, "PBEsol": 2.71, "RPBE": 2.67, "r²SCAN with spin–orbit coupling": 2.79, "LAK": 2.83, "TASK": 2.78, "HSE06": 2.98}}, "sheets_in_r²SCAN_at_0_K_with_at_least_1_percent_of_the_area": [{"copies": 1, "form": "closed, around holes", "percent_of_the_area": 55.0, "mean_speed_1e5_m_s": 9.98}, {"copies": 1, "form": "open", "percent_of_the_area": 45.0, "mean_speed_1e5_m_s": 7.08}], "percent_of_the_projected_states_within_0.1_eV_of_the_Fermi_level_in_r²SCAN": {"Rh s": 1, "Rh p": 2, "Rh d": 61, "B s": 10, "B p": 26}, "run_times": ["r²SCAN relaxation of the crystal, with a search for lower electronic states, in the DFT code (4 atoms): 23 s on 32 vCPUs (AMD EPYC).", "PBEsol relaxation of the crystal, with a search for lower electronic states, in the DFT code (4 atoms): 17 s on 32 vCPUs (AMD EPYC).", "RPBE relaxation of the crystal, with a search for lower electronic states, in the DFT code (4 atoms): 23 s on 32 vCPUs (AMD EPYC).", "r²SCAN Fermi surface, in the DFT code (4 atoms): 10 s on 16 vCPUs (Intel Xeon).", "PBEsol Fermi surface, in the DFT code (4 atoms): 6 s on 16 vCPUs (AMD EPYC).", "RPBE Fermi surface, in the DFT code (4 atoms): 9 s on 16 vCPUs (Intel Xeon).", "r²SCAN with spin–orbit coupling Fermi surface, in the DFT code (4 atoms): 19 s on 16 vCPUs (Intel Xeon 6975P-C).", "LAK Fermi surface, in the DFT code (4 atoms): 7 s on 16 vCPUs (AMD EPYC).", "TASK Fermi surface, in the DFT code (4 atoms): 12 s on 16 vCPUs (Intel Xeon Platinum 8488C).", "HSE06 Fermi surface, in the DFT code (4 atoms): 19 s on 16 vCPUs (Intel Xeon)."]}